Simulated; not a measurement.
{"formula": "Ca3Ni2Al2", "space_group": "Pbcm", "property": "orbital make-up of the electronic states", "method": {"name": "r²SCAN, with Löwdin's projections of the states", "program": "our DFT code", "known_error": "In our tests on 61 crystals, our DFT code and VASP agreed within 0.05 eV on a centre and 1 point on a share nine times in ten, but another choice of orbitals often changes a share by 10 to 60% of itself, and typically moves a centre by 0.1 eV, or by 0.3 for an early metal's d and 0.7 for a metal's p."}, "notes": ["Our DFT code projects the states on free atoms' orbitals, made orthogonal by Löwdin's method, and our own script averages over energy, so counts and shares are approximate.", "A shell's centre is the mean energy of the middle 80% of its filled states, over all its element's atoms, and its marks are the means around their 10% and 90% points. Its count includes its share of the bonds, so a formally empty shell has one too.", "Energies are from the Fermi level, and states are counted down to −12 eV, or −17 for Al 3p. A shell may have gaps between its marks, so its centre is a mean and needn't be a level. Weight in a distant band can pull a mark far out, and the centre too.", "Densities of states are of both spins, and are converged to about 5%, except beside narrow peaks and in dips. Those at the Fermi level are averaged over about 0.1 eV, so beside a steep edge they take in its tail.", "The rest of the states lies in shells that aren't named, such as most elements' outer s, or in no orbital, as between the atoms. Most metals' empty p shells aren't projected on, so their neighbours' counts and shares take in part of that weight.", "The empty d shell of Ca is projected on for the shares, and not for the counts.", "The d shell of Ca is wide enough to take in part of the neighbours' states, so its weight at the Fermi level can be too high."], "structure": {"cell": {"a": 5.839, "b": 7.965, "c": 13.136}, "sites": [["Ca", "4d", 0.1451, 0.2327, 0.25], ["Ca", "8e", 0.3552, 0.6066, 0.5971], ["Ni", "8e", 0.1221, 0.526, 0.087], ["Al", "4c", 0.1065, 0.25, 0], ["Al", "4d", 0.3192, 0.5811, 0.25]], "relaxed_in": "r²SCAN", "starting_structure": "a guess, made by putting other elements into a known structure and scaling its cell"}, "values": {"filled_shells": {"Ni 3d": {"electrons_per_atom": 9.0, "centre_eV": -1.57, "lower_mark_eV": -2.4, "upper_mark_eV": -0.9}, "Al 3p": {"electrons_per_atom": 3.0, "centre_eV": -1.78, "lower_mark_eV": -3.6, "upper_mark_eV": -0.2}}, "states_at_the_fermi_level_per_eV_per_atom": 0.6, "mean_states_per_eV_per_atom_in_ranges_from_the_fermi_level": {"−1.5 to 0 eV": 1.24, "−0.3 to 0 eV": 0.75, "0 to 0.3 eV": 0.45, "0 to 1.5 eV": 0.6}, "shares_at_the_fermi_level_percent": {"Al 3p": 42, "Ca 3d": 24, "Ni 3d": 22, "the rest": 12}, "states_at_the_fermi_level_per_eV_per_atom_of_its_element": {"Ca 3d": 0.34, "Ni 3d": 0.45, "Al 3p": 0.88}}, "ground_state": {"method": "r²SCAN", "program": "our DFT code", "energy_above_hull_meV_per_atom": 96, "magnetic_order": "none"}, "notes_on_the_results": {"notes": ["Within 1.5 eV of the Fermi level the density of states, per eV and atom and averaged over about 0.1 eV, is highest (3.83) at −1.45 eV. It stays above half of that from −1.68 to −1.23 eV, which reaches beyond those 1.5 eV. Within 1.5 eV of the Fermi level it is lowest (0.40) at +0.30 eV."]}, "run_times": {"this_property": ["Our DFT code, r²SCAN single point with density of states, 2 runs (28 atoms, 90 k-points, 495-point k-mesh for the density of states): 2.7 to 3.0 min each on 16 vCPUs (Intel Xeon).", "Of these, the runs added for the analysis of the shells (methods run: r²SCAN) used 48 vCPU-minutes.", "Of these, the runs added for the analysis of the Fermi level (methods run: r²SCAN) used 43 vCPU-minutes.", "A calculation may also rest on runs that weren't added for it."]}}